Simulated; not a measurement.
{"property": "nucleation of a metal on a surface: a small cluster, flat against heaped", "metal": "Ti", "atoms": 4, "substrate": "bare β-Mo₂N(001)", "series": ["Ti clusters on bare β-Mo₂N(001), by the number of atoms", "Clusters of 4 atoms on bare β-Mo₂N(001), by the metal", "Clusters of 4 Ti atoms, by the substrate"], "slab": "The slab was cut from the bulk crystal, with 4 atomic layers. The lowest 2 are held at the bulk's places. Its cell has 96 atoms. In r²SCAN+rVV10 this slab is slightly lower with weak magnetic moments, which may be an artefact of the functional.", "method": "Plane-wave PAW DFT, with a dipole correction, a 3×3 k-mesh and 0.15 eV of Gaussian smearing, from which the energies are extrapolated to none. PBEsol (cutoff 510 eV) chose the structures. r²SCAN+rVV10 (510 eV) and RPBE (510 eV) relaxed those again wherever they give a value, with no wider search. All are on r²SCAN+rVV10's lattice. In the DFT code each final energy had a search for lower electronic states with collinear spins, which doesn't try every magnetic order. There is no spin–orbit, zero-point or thermal term, and no vibrations were calculated. The free atom is in each method's lowest state, which needn't be the real atom's.", "search": "The learned potentials PET-MAD-S v1.6.0 and PET-OMat-S v1.0.0 (with D3) and a third one relaxed 506 random, grown and altered starts, and any that split or came within 4.3 Å of its periodic image was dropped. PBEsol at 450 eV on a 2×2 k-mesh shifted off Γ began to relax 18 of their low structures, and went on with 9, of which 3 had the full settings. A potential also chose some of the relaxations' steps, but every structure here ends on DFT's own forces (at most 0.06 eV/Å, or 0.08 in the other relaxed methods). In r²SCAN+rVV10 and RPBE the lone adatom is a lower one, at another site or spin than the one that is printed, from a separate search for its diffusion in the same cell. The clusters had no such search, so that is left out of the agreement on the binding's sign.", "definitions": "A cluster is heaped if an atom sits on top of others, or stands over 1.2 Å above one and clearly further from the slab, so an upright one counts. Any other is called flat, and can be tilted, puckered or even three-dimensional. Either may be a saddle. One under which a bond of the slab has parted counts apart, as reacted. Reactions, alloying and defects weren't searched for. But for their difference, the energies are of the lower of flat and heaped, and a positive binding is a gain.", "known_errors": "This method missed our own marks against measurements. In r²SCAN+rVV10, dimers' binding on metals had a median error of 47% (0.09 eV; always guessing the measured median gives 34%), too strong in 6 of 14, with the right sign in 10 of 11 changes over 0.1 eV. Lone atoms' binding, nearly all on metals, had a median error of 26% (0.53 eV; always guessing the measured median gives 15%), too strong in 21 of 26, with the right sign in 48 of 62 changes over 0.1 eV. Whether the flat cluster of six is the lower gave the observed wetting in 50 of 59 pairs, and wrongly said 'wets' in 9 and 'does not wet' in 0, while guessing that metals alone are wetted gets 50. No nitride, silica or passivated face was among these. A search of twice the effort from another seed, on 25 random pairs of this sort, ended over 0.1 eV lower for 8 of 129 structures and as much higher for 1 (by at most 1.2 eV, or 11% of that one's binding against free atoms). It found 6 forms that the first hadn't, and missed 3. With a denser mesh (and a metal one layer thicker) or a wider sheet, the binding per atom of 12 clusters of four against free atoms moved by at most 0.09 eV (2%). Heaped less flat moved by at most 0.11 eV (10% of its mean size), but for one case whose new search missed the lowest heap, by 2.0 eV.", "doubts": ["Some of these results are doubtful; see the notes after them."], "energies_eV": {"heaped less flat, for the whole cluster (positive if flat is lower)": {"PBEsol": 2.87, "r²SCAN+rVV10": 2.52, "RPBE": 2.13}, "binding per atom, against lone adatoms": {"PBEsol": 0.56, "r²SCAN+rVV10": 0.56, "RPBE": 0.61}, "binding of the last atom, against a lone adatom": {"PBEsol": 1.19, "r²SCAN+rVV10": 1.05, "RPBE": 1.17}, "energy per atom over the bulk metal": {"PBEsol": 0.12, "r²SCAN+rVV10": 0.09, "RPBE": 0.32}, "binding per atom, against free atoms": {"PBEsol": 5.71, "r²SCAN+rVV10": 4.78, "RPBE": 4.5}, "binding against two clusters, of 2 and 2 atoms": {"PBEsol": 1.44, "r²SCAN+rVV10": 1.42, "RPBE": 1.55}}, "agreement_on_the_sign": {"heaped less flat, for the whole cluster (positive if flat is lower)": "all 3 methods agree"}, "reacted_over_the_lowest_intact_in_PBEsol_eV": -0.6, "structures_in_PBEsol": {"surface_cell_ang": [[12.01, 0.0], [0.0, 12.01]], "flat": {"shape": "planar", "raised_atoms": 0, "distances_between_neighbours_ang": [2.73, 2.73, 2.74, 2.74, 2.88], "each_atom's_nearest_in_the_slab_ang": ["N 1.99", "Mo 2.58, Mo 2.65, Mo 2.65, Mo 2.89", "N 1.99", "Mo 2.58, Mo 2.65, Mo 2.65, Mo 2.89"], "heights_over_the_clean_slab's_highest_atom_but_H_ang": [1.66, 1.36, 1.66, 1.36], "largest_move_of_a_slab_atom_but_H_ang": 0.21, "bader_charge_e": 2.48, "atoms'_Hirshfeld_moments_muB": [0.0, 0.0, 0.0, 0.0], "moment_of_the_cell_muB": 0.0, "work_function_eV": 3.53, "binding_within_the_cluster_lifted_off_and_frozen_eV": 8.49, "binding_of_that_frozen_cluster_to_the_slab_eV": 14.33, "distance_to_its_periodic_image_ang": 9.3, "atoms_from_its_middle_ang": ["Ti -1.02 1.02 0.15", "Ti 1.63 1.63 -0.15", "Ti 1.02 -1.02 0.15", "Ti -1.63 -1.63 -0.15"], "nearest_slab_atoms_ang": ["N 1.59 -1.59 -1.67", "N -1.60 1.60 -1.66", "Mo 0.00 0.00 -1.89", "Mo 3.02 3.02 -1.82", "Mo -3.02 -3.02 -1.82", "Mo 3.05 0.06 -1.74", "Mo -0.06 -3.05 -1.74", "Mo 0.06 3.05 -1.74", "Mo -3.05 -0.06 -1.74", "N 4.58 1.53 -1.51", "N -1.53 -4.58 -1.51", "N -4.59 -1.52 -1.51", "N 1.52 4.59 -1.51"]}, "heaped": {"shape": "three-dimensional", "raised_atoms": 1, "distances_between_neighbours_ang": [2.62, 2.69, 2.69, 2.7, 2.7, 2.94], "each_atom's_nearest_in_the_slab_ang": ["N 2.01", "N 2.01", "Mo 2.70, Mo 2.72, Mo 2.73, Mo 2.97", "Mo 4.25"], "heights_over_the_clean_slab's_highest_atom_but_H_ang": [1.7, 1.69, 1.5, 3.76], "largest_move_of_a_slab_atom_but_H_ang": 0.2, "bader_charge_e": 1.86, "atoms'_Hirshfeld_moments_muB": [0.5, 0.4, 0.4, 2.1], "moment_of_the_cell_muB": 3.7, "work_function_eV": 3.55, "binding_within_the_cluster_lifted_off_and_frozen_eV": 9.99, "binding_of_that_frozen_cluster_to_the_slab_eV": 9.96, "distance_to_its_periodic_image_ang": 9.4, "atoms_from_its_middle_ang": ["Ti -0.49 1.60 -0.47", "Ti 1.60 -0.47 -0.47", "Ti -1.03 -1.04 -0.66", "Ti -0.09 -0.09 1.60"], "nearest_slab_atoms_ang": ["N -0.96 2.17 -2.34", "N 2.19 -0.98 -2.33", "Mo 0.60 0.59 -2.54", "Mo -2.42 -2.44 -2.49", "Mo -2.43 0.52 -2.40", "Mo 0.54 -2.44 -2.40", "Mo 3.65 0.66 -2.43", "Mo 0.68 3.64 -2.43", "N -3.97 -0.93 -2.16", "N -0.91 -3.99 -2.16"]}, "reacted": {"shape": "planar", "distances_between_neighbours_ang": [2.91, 2.97, 3.08, 3.16], "each_atom's_nearest_in_the_slab_ang": ["N 1.87", "Mo 2.52, Mo 2.57, Mo 2.61, Mo 2.73", "N 1.90", "N 1.84"], "heights_over_the_clean_slab's_highest_atom_but_H_ang": [1.17, 1.18, 1.52, 1.41], "slab_bonds_parted": {"Mo–N": 4}, "largest_move_of_a_slab_atom_but_H_ang": 2.47, "bader_charge_e": 3.52, "atoms'_Hirshfeld_moments_muB": [0.0, 0.0, 0.0, 0.0], "moment_of_the_cell_muB": 0.0, "work_function_eV": 3.63, "distance_to_its_periodic_image_ang": 8.9, "atoms_from_its_middle_ang": ["Ti -1.60 1.60 -0.15", "Ti -1.41 -1.36 -0.14", "Ti 1.72 -1.64 0.20", "Ti 1.30 1.41 0.09"], "nearest_slab_atoms_ang": ["N -0.11 2.54 0.45", "N 1.56 -1.53 -1.69", "Mo 0.06 -0.04 -1.69", "Mo -3.16 -0.12 -1.56", "Mo -0.05 -3.08 -1.55", "Mo -3.03 3.05 -1.79", "Mo 0.13 3.18 -1.52", "Mo 3.04 -3.03 -1.67", "Mo -3.01 -3.02 -1.61", "Mo 3.11 0.07 -1.54", "Mo 3.01 3.00 -1.63", "Mo -1.52 1.55 -3.33", "Mo -1.56 -1.56 -3.36"]}}, "lone_adatom": {"binding_against_the_free_atom_eV": {"PBEsol": 5.14, "r²SCAN+rVV10": 4.23, "RPBE": 3.89}, "in_PBEsol": {"each_atom's_nearest_in_the_slab_ang": ["Mo 2.55, Mo 2.55, Mo 2.56, Mo 2.56"], "heights_over_the_clean_slab's_highest_atom_but_H_ang": [1.13], "largest_move_of_a_slab_atom_but_H_ang": 0.09, "bader_charge_e": 0.67, "atoms'_Hirshfeld_moments_muB": [0.0], "moment_of_the_cell_muB": 0.0, "work_function_eV": 3.75}}, "free_atom's_unpaired_electrons": {"PBEsol": 4.0, "r²SCAN+rVV10": 4.0, "RPBE": 3.7}, "bulk_metal_cohesive_energy_eV": {"PBEsol": 5.82, "r²SCAN+rVV10": 4.88, "RPBE": 4.81}, "clean_slab_in_PBEsol": {"work_function_eV": 3.91}, "other_runs": "Those of the lone adatom, the clean slab and the other references are in this pair's record of two atoms, and each smaller cluster's in its own.", "notes_on_the_results": {"doubts": ["With 2 and 4 Ti a reacted structure lies lower in PBEsol, so the intact ones that the energies use are only metastable.", "The clean slab is magnetic in r²SCAN+rVV10, which may be an artefact, and the energies there include whatever of that magnetism the metal quenches."]}, "run_times": ["relaxations with a learned potential, and not DFT, 5 runs (100 atoms): 1 to 11 s each on one shared H100.", "search for a cluster's structures on the learned potential PET-MAD-S v1.6.0 (100 atoms): 1,511 s on 8 vCPUs (AMD EPYC).", "search for a cluster's structures on the learned potential PET-OMat-S v1.0.0 (100 atoms): 521 s on 8 vCPUs (AMD EPYC).", "PBEsol points of a first look at a cluster, in the DFT code, 6 runs (100 atoms): 176 to 321 s each on 16 vCPUs (AMD EPYC, AMD EPYC 9755, Intel Xeon, Intel Xeon 6975P-C).", "PBEsol points of a first look at a cluster (first steps chosen on PET-MAD-S v1.6.0, corrected to them), in the DFT code, 8 runs (100 atoms): 102 to 426 s each on 16 vCPUs (AMD EPYC, Intel Xeon, Intel Xeon 6975P-C).", "PBEsol points of a first look at a cluster (first steps chosen on PET-OMat-S v1.0.0, corrected to them), in the DFT code, 4 runs (100 atoms): 269 to 624 s each on 16 vCPUs (Intel Xeon).", "PBEsol points that relax a cluster (first steps chosen on PET-MAD-S v1.6.0, corrected to them), in the DFT code, 3 runs (100 atoms): 287 to 529 s each on 8 vCPUs (Intel Xeon).", "PBEsol points that relax a cluster, in the DFT code (100 atoms): 238 s on 8 vCPUs (Intel Xeon).", "PBEsol points that relax a cluster (first steps chosen on PET-MAD-S v1.6.0, corrected to them), in the DFT code, 3 runs (100 atoms): 312 to 1,271 s each on 16 vCPUs (Intel Xeon, Intel Xeon 6975P-C).", "PBEsol points that relax a cluster, in the DFT code (100 atoms): 458 s on 16 vCPUs (AMD EPYC 9755).", "PBEsol points that relax a cluster (first steps chosen on PET-OMat-S v1.0.0, corrected to them), in the DFT code (100 atoms): 691 s on 8 vCPUs (Intel Xeon).", "PBEsol points that relax a cluster, with the search for lower states (first steps chosen on PET-MAD-S v1.6.0, corrected to them), in the DFT code, 2 runs (100 atoms): 532 to 741 s each on 32 vCPUs (AMD EPYC, AMD EPYC 9755).", "PBEsol points that relax a cluster, with the search for lower states (first steps chosen on PET-OMat-S v1.0.0, corrected to them), in the DFT code (100 atoms): 1,102 s on 32 vCPUs (Intel Xeon).", "r²SCAN+rVV10 points that relax a cluster, with the search for lower states (first steps chosen on PET-MAD-S v1.6.0, corrected to them), in the DFT code, 2 runs (100 atoms): 1,118 to 2,297 s each on 32 vCPUs (AMD EPYC).", "RPBE points that relax a cluster, with the search for lower states (first steps chosen on PET-MAD-S v1.6.0, corrected to them), in the DFT code, 2 runs (100 atoms): 842 to 2,583 s each on 32 vCPUs (AMD EPYC 9755, Intel Xeon).", "PBEsol single points of a cluster lifted off its slab, with the search for lower states, in the DFT code, 2 runs (4 atoms): 103 to 308 s each on 8 vCPUs (AMD EPYC 9755, Intel Xeon)."]}